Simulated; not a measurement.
{"formula": "Ta2PtS5", "space_group": "Cmcm", "property": "plasma frequency and Fermi velocity", "method": {"name": "r²SCAN+rVV10", "program": "The DFT code and BoltzTraP2 26.3.1", "known_error": "In our tests on 28 metals, its plasma frequencies missed the measured ones by 13% in the median and were mostly too high, most of all in the magnets Fe and FeSn, at 1.7 and 2.6 times the measured."}, "notes": ["BoltzTraP2 interpolated the bands from 2092 irreducible k-points. The sums over the Fermi surface are at 300 K, without spin–orbit coupling. The plasma frequency is Drude's, unscreened. All electrons are taken to have one mean free path λ, which isn't calculated. Correlations that make electrons heavier are left out."], "caution": "Some of these results are doubtful; see the notes after them.", "values": {"plasma_frequency_eV": 0.57, "rms_fermi_velocity_1e5_m_per_s": 1.6, "resistivity_times_mean_free_path_1e-16_ohm_m2": 271, "lowest_plasma_frequency_eV": 0.14, "highest_plasma_frequency_eV": 0.89, "resistivity_times_mean_free_path_along_best_axis_1e-16_ohm_m2": 118, "resistivity_times_mean_free_path_along_worst_axis_1e-16_ohm_m2": null}, "structure": {"cell": {"a": 3.474, "b": 12.43, "c": 15.26}, "sites": [["Pt", "4c", 0, 0.182, 0.25], ["Ta", "8f", 0, 0.2865, 0.6081], ["S", "4c", 0, 0.8171, 0.25], ["S", "8f", 0, 0.0744, 0.1218], ["S", "8f", 0, 0.3414, 0.0528]], "relaxed_in": "r²SCAN+rVV10", "starting_structure": "a guess, made by putting other elements into another crystal's structure, and relaxing or resizing it with learned potentials"}, "ground_state": {"method": "r²SCAN+rVV10", "program": "dft", "energy_above_hull_meV_per_atom": 104, "magnetic_order": "none"}, "notes_on_the_results": {"notes": ["The plasma frequency is 0.89 eV along a, 0.41 along c and 0.14 along b, with a root mean square of 0.57. On their own k-mesh, these sums have 0.10 states per eV and atom at the Fermi level.", "The resistivity times λ is 118 × 10⁻¹⁶ Ω m² along a, 445 along c and 2500 along b, with a harmonic mean of 271. A product of over 999 isn't given as a value, since it is only rough, and the k-mesh's noise can make it far too low.", "A plasma frequency under 0.2 eV may be mostly the k-mesh's noise.", "In this method it has few carriers, whose number rests on a slight overlap of the bands, so these figures are only rough.", "The remaining notes are on the crystal's structure and ground state.", "The ground state's bands, in r²SCAN+rVV10, touch or overlap only slightly, and that functional can close a real gap."]}, "run_times": {"this_property": ["r²SCAN+rVV10 single point with band energies, 10 runs (16 atoms, 160 k-points): from 16 s (bands at 142 k-points) to 59 s (bands at 303 k-points) on 16 vCPUs, summing to 6.0 min.", "BoltzTraP2, band interpolation and Boltzmann transport, 5 runs (16 atoms, 6 bands): from 2 s (142 irreducible k-points) to 25 s (2,092 irreducible k-points) on 4 vCPUs (Intel Xeon), summing to 37 s.", "Together these used 98 vCPU-minutes."]}}